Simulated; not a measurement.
{"material": "amorphous La₅₁Si₄₉ oxide", "family": "silicate, aluminate and oxynitride glasses", "design": {"Al": 0, "Mg": 0, "Sr": 0, "La": 51, "Y": 0, "Sc": 0, "Ta": 0, "Ti": 0, "nitrogen": 0}, "nominal_atomic_percent": {"La": 18.58, "Si": 17.85, "O": 63.57}, "method": "One small cell of this glass, which a learned potential quenched from the melt. r²SCAN in the DFT code relaxed the atoms without spin, in a cell whose volume the potential had set, and HSE06 was run on the result. A gap lies between a cell's highest filled and lowest empty levels at Γ, so tail and defect states count. The formation energy is from the elements' crystals and O₂ and N₂ molecules, with no correction. The quench is many orders of magnitude faster than any real melt's, and the glass has no hydrogen or pores, so a deposited film may be denser or lighter. This composition may crystallise or unmix when it is really melted.", "check_against_measurements": "None of these values has been checked against measurements.", "atoms_in_the_cell": {"La": 14, "O": 49, "Si": 14}, "shows_crystalline_order": false, "formation_energy_ev_per_atom": -3.349, "r2scan_gap_ev": 4.352, "hse06_gap_ev": 5.733, "relaxation": {"converged": true, "steps": 7, "energy_change_ev": -0.121, "largest_force_left_ev_per_angstrom": 0.024}, "structure_from_the_learned_potential": {"cubic_cell_side_angstrom": 10.431, "positions_angstrom": {"La": [[6.682, 0.796, 2.46], [8.107, 2.295, 7.811], [3.857, 1.366, 8.224], [3.808, 2.918, 1.482], [9.528, 8.086, 4.723], [0.517, 2.042, 10.399], [7.015, 7.074, 1.424], [3.374, 4.33, 5.816], [0.213, 6.02, 1.297], [2.764, 0.492, 4.449], [2.113, 8.459, 7.511], [2.985, 9.665, 0.935], [6.767, 6.386, 7.367], [8.009, 4.433, 3.763]], "O": [[9.301, 7.965, 0.693], [3.99, 5.005, 10.197], [1.768, 7.727, 5.383], [0.16, 10.229, 4.144], [10.077, 2.221, 3.001], [2.986, 8.897, 3.252], [7.645, 9.539, 3.891], [0.652, 4.282, 9.593], [4.282, 2.187, 5.584], [5.188, 4.488, 7.824], [1.172, 9.917, 9.346], [2.761, 1.633, 10.34], [1.467, 0.692, 2.083], [5.326, 5.685, 5.367], [6.611, 4.793, 10.124], [4.228, 7.284, 8.747], [2.061, 2.987, 4.159], [10.188, 1.304, 8.076], [2.388, 5.806, 8.243], [2.366, 3.29, 7.718], [0.907, 7.36, 3.003], [6.176, 1.276, 7.075], [5.414, 10.334, 4.915], [8.755, 6.056, 5.837], [1.471, 3.661, 1.684], [6.663, 7.804, 9.247], [9.43, 0.166, 1.575], [4.549, 9.785, 9.319], [5.534, 7.914, 3.849], [0.52, 4.922, 6.895], [3.346, 6.313, 3.822], [2.196, 7.111, 0.101], [8.981, 3.423, 5.824], [10.246, 9.074, 7.243], [4.84, 8.005, 0.745], [10.398, 4.72, 3.524], [8.453, 4.696, 7.969], [6.748, 2.161, 4.524], [4.361, 0.916, 2.323], [8.339, 6.733, 3.23], [6.927, 8.322, 6.096], [5.172, 2.693, 9.824], [6.782, 3.056, 1.774], [8.576, 4.852, 1.265], [2.847, 10.336, 6.664], [7.206, 9.532, 0.938], [5.669, 5.483, 2.756], [8.404, 2.649, 10.134], [8.959, 10.05, 9.459]], "Si": [[5.737, 1.443, 5.529], [5.216, 8.354, 9.637], [10.249, 10.144, 8.438], [0.823, 3.418, 3.184], [9.353, 4.779, 6.613], [6.402, 8.992, 4.756], [7.616, 3.758, 0.565], [5.252, 4.223, 9.393], [0.022, 0.619, 2.796], [1.391, 4.476, 8.205], [8.756, 9.458, 0.527], [3.199, 6.31, 9.598], [5.011, 6.36, 3.921], [2.251, 7.585, 3.84]]}}, "structure_relaxed_by_dft": {"cubic_cell_side_angstrom": 10.431, "positions_angstrom": {"La": [[6.683, 0.782, 2.505], [8.152, 2.277, 7.771], [3.828, 1.33, 8.216], [3.793, 2.903, 1.452], [9.553, 8.06, 4.659], [0.472, 2.054, 0.003], [7.015, 7.048, 1.389], [3.375, 4.349, 5.811], [0.216, 6.021, 1.29], [2.752, 0.517, 4.472], [2.098, 8.416, 7.524], [2.954, 9.641, 0.951], [6.742, 6.425, 7.402], [8.02, 4.444, 3.738]], "O": [[9.325, 7.952, 0.674], [4.002, 4.982, 10.173], [1.769, 7.646, 5.378], [0.191, 10.254, 4.176], [10.08, 2.231, 3.002], [3.017, 8.93, 3.317], [7.668, 9.526, 3.983], [0.634, 4.277, 9.561], [4.266, 2.201, 5.608], [5.19, 4.484, 7.798], [1.201, 9.883, 9.372], [2.733, 1.621, 10.33], [1.488, 0.726, 2.101], [5.282, 5.758, 5.412], [6.603, 4.77, 10.092], [4.248, 7.246, 8.736], [2.088, 3.01, 4.116], [10.237, 1.288, 8.095], [2.396, 5.773, 8.199], [2.338, 3.269, 7.668], [0.954, 7.417, 2.948], [6.173, 1.288, 7.077], [5.41, 10.386, 4.878], [8.709, 6.09, 5.825], [1.451, 3.673, 1.665], [6.658, 7.847, 9.276], [9.45, 0.128, 1.633], [4.449, 9.739, 9.306], [5.568, 7.939, 3.843], [0.482, 4.942, 6.891], [3.373, 6.329, 3.766], [2.191, 7.046, 0.062], [8.968, 3.455, 5.812], [10.251, 9.06, 7.28], [4.821, 8.01, 0.755], [0.01, 4.748, 3.529], [8.433, 4.71, 7.968], [6.721, 2.222, 4.532], [4.363, 0.901, 2.289], [8.422, 6.73, 3.17], [6.768, 8.366, 6.189], [5.151, 2.666, 9.796], [6.79, 3.03, 1.753], [8.567, 4.836, 1.251], [2.869, 10.283, 6.654], [7.231, 9.507, 0.999], [5.738, 5.496, 2.824], [8.411, 2.653, 10.099], [8.989, 10.089, 9.514]], "Si": [[5.734, 1.477, 5.541], [5.184, 8.344, 9.646], [10.276, 10.13, 8.479], [0.833, 3.431, 3.171], [9.31, 4.815, 6.61], [6.378, 9.015, 4.804], [7.613, 3.739, 0.543], [5.247, 4.192, 9.362], [0.048, 0.625, 2.821], [1.37, 4.461, 8.176], [8.774, 9.448, 0.558], [3.205, 6.268, 9.558], [5.031, 6.398, 3.941], [2.278, 7.599, 3.842]]}}, "run_times": ["a learned potential's quench at 7 K/ps in LAMMPS, 4 melts to a run, 4 runs (398 atoms): 3,168 to 4,231 s each on 4 vCPUs (AMD EPYC).", "a learned potential's quench of 6 small cells in LAMMPS (77 atoms): 256 s on 4 vCPUs (AMD EPYC).", "r²SCAN relaxation, 6 runs (77 to 82 atoms): 21 to 75 s each on 16 vCPUs (AMD EPYC).", "r²SCAN single point, 6 runs (77 to 82 atoms): 5 to 14 s each on 16 vCPUs (AMD EPYC).", "HSE06 single point, 6 runs (77 to 82 atoms): 13 to 25 s each on 16 vCPUs (AMD EPYC)."]}